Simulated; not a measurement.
{"series": "Adsorption of HF on NHx-ended silicon nitride, beyond DFT", "what_changes": "its form and face", "about": "These values are gathered from the members' own records, and the series may have further members that aren't given here. A pair of members is compared in the methods that have both. The methods disagree on it if two put it in opposite orders, each by more than any stated margin, and it's otherwise too close to tell if one is within that margin. Signs are counted likewise. A percentage is null where the mean size is within the margin. Agreement between methods doesn't show that they're right.", "quantities": [{"quantity": "adsorption energy, in eV", "methods_and_checks": ["Plane-wave PAW DFT, with one adsorbate in a periodic slab's cell. A learned potential proposed the poses, r²SCAN+rVV10 relaxed the best, and the other functionals took its lowest structure, which they relaxed again on metals and left as it was elsewhere, so another form may be lower in them. Each value is for the lowest structure found in which the adsorbate stays whole, counted from the clean slab and the free adsorbate, and is negative for binding. A member that reacted in every start, or in effect in its lowest structure, is missing. Reactions weren't searched for and no barrier was calculated, so a member with no remark on a lower product may be only metastable too. Members can also differ in their cell, as each one's coverage shows, and unlike surfaces in their slab's thickness and in how fully they're ended. The methods beyond DFT are single points on r²SCAN+rVV10's structures. The RPA takes the whole slab and PBEsol's orbitals, and rSE adds renormalised single excitations. A CCSD(T)-corrected value is RPA+rSE's on the slab, or failing that r²SCAN+rVV10's, plus CCSD(T)'s difference from it on a capped cluster."], "members": [{"member": "β-Si₃N₄(0001) with 6.0 NH₂ and 6.0 NH per nm²", "note": "0.7 per nm²; hydrogen-bonded; in r²SCAN+rVV10 its class is unchecked against measurements; in CCSD(T) its class is unchecked against measurements", "CCSD(T)-corrected": -0.63, "RPA+rSE": -0.7, "RPA": -0.56, "r²SCAN+rVV10": -0.8, "rev-vdW-DF2": -0.73, "RPBE-D3": -0.76, "HSE06-D3": -0.72, "ωB97M-V": -0.67}, {"member": "β-Si₃N₄(10-10) with 4.5 NH₂ and 4.5 NH per nm²", "note": "0.8 per nm²; hydrogen-bonded; in r²SCAN+rVV10 its class is unchecked against measurements; in CCSD(T) its class is unchecked against measurements", "CCSD(T)-corrected": -0.69, "RPA+rSE": -0.77, "RPA": -0.62, "r²SCAN+rVV10": -0.87, "rev-vdW-DF2": -0.83, "RPBE-D3": -0.76, "HSE06-D3": -0.79, "ωB97M-V": -0.73}, {"member": "amorphous Si₃N₄ with 4.3 NH₂ and 4.3 NH per nm²", "note": "0.9 per nm²; hydrogen-bonded; counted from a metastable form of the clean slab; in r²SCAN+rVV10 its class is unchecked against measurements; in CCSD(T) its class is unchecked against measurements", "CCSD(T)-corrected": -0.83, "RPA+rSE": -0.92, "RPA": -0.78, "r²SCAN+rVV10": -1.0, "rev-vdW-DF2": -0.95, "RPBE-D3": -0.93, "HSE06-D3": -0.93, "ωB97M-V": -0.89}], "agreement": {"margin": 0.05, "all methods": {"on_each_member's_sign": {"agree": 3, "disagree": 0}, "on_each_pair's_order": {"agree": 2, "disagree": 0, "too_close_to_tell": 1}}, "RPA+rSE against CCSD(T)-corrected": {"on_each_member's_sign": {"agree": 3, "disagree": 0}, "on_each_pair's_order": {"agree": 3, "disagree": 0}, "mean_difference": -0.08, "mean_absolute_difference_as_percent_of_the_mean_size": 11.2, "mean_absolute_difference_in_changes_between_members_as_percent_of_their_mean_size": 10.0}, "RPA against CCSD(T)-corrected": {"on_each_member's_sign": {"agree": 3, "disagree": 0}, "on_each_pair's_order": {"agree": 3, "disagree": 0}, "mean_difference": 0.0633, "mean_absolute_difference_as_percent_of_the_mean_size": 8.8, "mean_absolute_difference_in_changes_between_members_as_percent_of_their_mean_size": 10.0}, "r²SCAN+rVV10 against CCSD(T)-corrected": {"on_each_member's_sign": {"agree": 3, "disagree": 0}, "on_each_pair's_order": {"agree": 3, "disagree": 0}, "mean_difference": -0.173, "mean_absolute_difference_as_percent_of_the_mean_size": 24.2, "mean_absolute_difference_in_changes_between_members_as_percent_of_their_mean_size": 5.0}, "rev-vdW-DF2 against CCSD(T)-corrected": {"on_each_member's_sign": {"agree": 3, "disagree": 0}, "on_each_pair's_order": {"agree": 3, "disagree": 0}, "mean_difference": -0.12, "mean_absolute_difference_as_percent_of_the_mean_size": 16.7, "mean_absolute_difference_in_changes_between_members_as_percent_of_their_mean_size": 20.0}, "RPBE-D3 against CCSD(T)-corrected": {"on_each_member's_sign": {"agree": 3, "disagree": 0}, "on_each_pair's_order": {"agree": 2, "disagree": 0, "too_close_to_tell": 1}, "mean_difference": -0.1, "mean_absolute_difference_as_percent_of_the_mean_size": 14.0, "mean_absolute_difference_in_changes_between_members_as_percent_of_their_mean_size": 30.0}, "HSE06-D3 against CCSD(T)-corrected": {"on_each_member's_sign": {"agree": 3, "disagree": 0}, "on_each_pair's_order": {"agree": 3, "disagree": 0}, "mean_difference": -0.0967, "mean_absolute_difference_as_percent_of_the_mean_size": 13.5, "mean_absolute_difference_in_changes_between_members_as_percent_of_their_mean_size": 5.0}, "ωB97M-V against CCSD(T)-corrected": {"on_each_member's_sign": {"agree": 3, "disagree": 0}, "on_each_pair's_order": {"agree": 3, "disagree": 0}, "mean_difference": -0.0467, "mean_absolute_difference_as_percent_of_the_mean_size": 6.5, "mean_absolute_difference_in_changes_between_members_as_percent_of_their_mean_size": 10.0}}}]}